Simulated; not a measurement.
{"film": "amorphous Ga–Zn oxide (Ga:Zn = 5:1)", "defect": "an added N₂ molecule", "series": "N₂ molecules in amorphous Ga–Zn oxide (Ga:Zn = 5:1), from site to site", "method": "Plane-wave PAW DFT in our DFT code, at the one k-point (¼, ¼, ¼) and at the film's own fixed lattice. r²SCAN found the structures, with the middle of a smooth cutoff at 330 eV in the searches and then at 540 eV. HSE06, DD-PBE0 and HISS are single points at those structures, at 510 eV. DD-PBE0 has 1/ε∞ = 0.309 of exact exchange, by the film's calculated ε∞, and HISS is a double range-separated hybrid. An even number of electrons was relaxed without spin, and then tested for a lower magnetic state in r²SCAN, but not in the hybrids. \"HSE06, relaxed\" is no single point, but has each structure converged again in HSE06. At each charge DFT relaxed starting structures about the site. Where a first round of those gave a form of the wanted sort, with an even number of electrons, a learned potential proposed more. The lowest form of that sort was taken, which needn't be the lowest in the cell. Where hops were searched, it then settled, step by step, into any lower minimum that it reaches with its charge kept, either over less than 0.2 eV or, if that minimum is no hop away, by a way no higher than its lowest hop. The film wasn't annealed about it. Only whole, neutral N₂ was searched. The first starts lay within about 3.5 Å of the chosen O, and were followed wherever they relaxed to. No dispersion correction was added, which would lower a molecule's energy in the film. Its turning and rattling are treated as harmonic vibrations, which is crude in a wide void. A hop moves the defect by over 1.5 Å, or changes which anions are bonded to each other. It keeps its charge all the way, and in r²SCAN has a barrier back of at least 0.15 eV. Ways on which the charge leaves for a band weren't aimed at, and don't count. A hop may only cross the void that it's in, and leaving that can take several times as much, so the lowest doesn't show how mobile it is. It starts beside its cell's widest void, so the barriers to leaving that are probably higher than those between narrower places. A hop's barrier is r²SCAN's highest saddle over the start, with no zero-point energy or correction for images. Where it has several, those within 0.1 eV of that one were tested too, and some lower ones, as where its prefactor is large. Its rate adds the waiting time over any of them that lengthens the wait by a quarter or more in some method. An untested one may still be the slowest. A rate is along that one way, and counts no time in any minimum but the start. A hop's end may fall further. A single hop may be undone, so these aren't the activation energies of diffusion. Climbing-image nudged elastic bands (NEBs) ran towards the likeliest neighbouring minima. A saddle was sought at each hump, and any that converged was relaxed down both sides, until saddles, or NEBs with no hump, joined the two ends, or a few rounds had run. The lowest hops found are given, with each sort of end in turn. Rates are from harmonic transition-state theory with quantum modes and no thermal expansion, times Skodje and Truhlar's tunnelling factor for a parabolic barrier. A prefactor is one saddle's rate divided by exp(−barrier/kT), so it includes the zero-point energy, which the barrier leaves out. Every method's rate has r²SCAN's prefactor, in which any other mode within 15 cm⁻¹ of zero counts as 15. The modes are the whole cell's, at the lower cutoff. Structures and charges are r²SCAN's. A way that was still unjoined after a few rounds of NEBs was dropped, unless those put it under every joined hop, in which case more were run. In, Ga and Zn count as bonded to O, F or N within 2.65, 2.35 and 2.5 Å, and to Cl within 0.35 more. Two anions are bonded within 2.1 Å, or 2.3 with Cl. A metal's count of O leaves out an added O₂. Its bond to O is broken or made if it passes that length by 0.15 Å on both sides.", "film's_making": "The film is modelled by 8 cubic, periodic and stoichiometric cells of 174 atoms, with no surface and no hydrogen of their own. A learned potential cooled each from a melt, at 10 K/ps from 1,900 to 700 K, at no pressure. r²SCAN relaxed the cells to zero pressure, though a cube keeps a shear stress of about 1 GPa, and aged them: it put a vacancy (neutral, and +2) or a proton at each O, or a hydride beside each metal atom, relaxed, undid that and relaxed again, and kept any form that was over 0.04 eV lower with no O–O or metal–metal bond. A wider search can still find lower ones. A sputtered or ALD film isn't made so, and its structure may differ.", "known_errors": "At 14 sites of seven such defects in two compositions, r²SCAN's search was repeated with about twice the starts and paths. Two, of F and Cl in an O's place, found lower starts and hadn't ended. Of the others' 14 lowest barriers, eight stayed within 0.05 eV, and six fell, by 3 to 23%, so a lower hop is often missed. Converged again in cells four times as large, in r²SCAN at the lower cutoff, 13 barriers moved by 0.06 eV (root mean square; 4% of their mean), and one of them by about 20%. Another, which moves 26 atoms, didn't converge there. At the same structures, 94 r²SCAN barriers, none of them O₂'s, differed in VASP by 0.05 eV (root mean square; 4% of their mean), and the oxide ion's by 9%. Against the RPA at the same structures, 131 barriers of F, Cl, N₂ and the oxide ion differed by 8% in r²SCAN, 4% in HSE06, 5% in DD-PBE0 and 14% in HISS (root mean squares, over their mean of 1.3 eV). These defects' prefactors weren't tested, and nor was the harmonic approximation.", "lab_check": "We know of no measured barrier or rate that is surely this defect's, so these values are unchecked.", "cell": {"atoms": "Ga60 Zn12 O102", "side_Å": 12.77, "film's_density_g/cm³": 5.2}, "site": "cell 1, site 98, an O that was chosen beside its cell's widest void", "charges": [{"charge": "0", "start": {"it_is": "an N₂ molecule", "bonds": ["N–N at 1.093 Å"], "its_anions": [{"atom": "N", "its_metals_(and_how_many_O_each_has)": "none", "Bader_charge_e": -0.05}, {"atom": "N", "its_metals_(and_how_many_O_each_has)": "none", "Bader_charge_e": -0.04}]}, "search": "12 relaxations at neighbouring places, 15 NEBs and 13 saddles, some of which may be the same", "hops": [{"hop": "N₂ moves to another place", "its_move_Å": 4.76, "saddles_on_the_way": 3, "film's_change": {"furthest_move": "N by 4.96 Å", "move_over_0.5_Å": "2 N, 2 Zn, 4 O and 1 Ga", "bonds_broken": "1 Ga–O and 3 Zn–O", "bonds_made": "2 Ga–O and 4 Zn–O"}, "saddle": {"its_unstable_mode_moves_most": "N", "bonds": ["N–N at 1.096 Å"], "its_anions": [{"atom": "N", "its_metals_(and_how_many_O_each_has)": "none", "Bader_charge_e": -0.12}, {"atom": "N", "its_metals_(and_how_many_O_each_has)": "none", "Bader_charge_e": 0.05}], "atoms_within_3.5_Å_of_the_moving_N_xyz": "N 0.00 0.00 0.00; N -0.78 -0.49 -0.60; O 0.06 1.45 -1.85; O 1.22 -1.67 1.39; Ga -1.88 0.70 1.74; O -1.77 -1.18 1.66; O -0.44 1.47 2.46; O -0.27 -2.98 -0.58; Ga 0.54 0.23 -3.10; O 2.34 0.54 -2.09; Ga -1.45 -2.74 0.79; O -2.81 1.47 0.43; Ga 1.61 -2.83 0.07; Ga -0.94 2.87 -1.45", "imaginary_wavenumber_cm⁻¹": 82}, "end": {"it_is": "an N₂ molecule", "bonds": ["N–N at 1.092 Å"], "its_anions": [{"atom": "N", "its_metals_(and_how_many_O_each_has)": "Ga at 2.34 Å (4 O)", "Bader_charge_e": -0.1}, {"atom": "N", "its_metals_(and_how_many_O_each_has)": "none", "Bader_charge_e": 0.04}]}, "end_over_the_start_eV": {"r²SCAN": 0.84, "HSE06": 0.76, "DD-PBE0": 0.65, "HISS": 0.53, "HSE06, relaxed": 0.76}, "barrier_eV": {"r²SCAN": 2.16, "HSE06": 2.08, "DD-PBE0": 1.92, "HISS": 1.78, "HSE06, relaxed": 2.08}, "barrier's_range_across_methods": {"eV": 0.38, "percent_of_their_mean": 19}, "zero-point_change_eV": 0.15, "rates": {"100 °C": {"prefactor_THz": 0.0042, "log10_of_the_rate_per_second": {"r²SCAN": -19.5, "HSE06": -18.4, "DD-PBE0": -16.3, "HISS": -14.5, "HSE06, relaxed": -18.4}, "range_in_decades": 5.1}, "250 °C": {"prefactor_THz": 0.0089, "log10_of_the_rate_per_second": {"r²SCAN": -10.8, "HSE06": -10.1, "DD-PBE0": -8.5, "HISS": -7.2, "HSE06, relaxed": -10.1}, "range_in_decades": 3.6}, "400 °C": {"prefactor_THz": 0.012, "log10_of_the_rate_per_second": {"r²SCAN": -6.1, "HSE06": -5.5, "DD-PBE0": -4.3, "HISS": -3.3, "HSE06, relaxed": -5.5}, "range_in_decades": 2.8}}}], "barriers_of_the_other_hops_that_were_found,_in_r²SCAN_at_the_lower_cutoff_eV": [3.1, 3.2, 3.52]}], "note_on_the_runs": "A run of rough relaxations has up to four, with the time of all and the steps of the longest.", "run_times": ["rough r²SCAN relaxations of a search, in our DFT code, 3 runs (176 atoms): 643 to 845 s each on 4 vCPUs (AMD EPYC, AMD EPYC 9755).", "rough r²SCAN bands, with their saddles and descents, in our DFT code, 15 runs (176 atoms): 525 to 2,828 s each on 4 vCPUs (AMD EPYC, AMD EPYC 9755, Intel Xeon).", "r²SCAN saddle search and single point, in our DFT code (176 atoms): 352 s on 8 vCPUs (AMD EPYC 9755).", "single points in HSE06, DD-PBE0, HISS, with the search for lower states, in our DFT code, 2 runs (176 atoms): 45 to 53 s each on one H100.", "HSE06 saddle search and single point, in our DFT code (176 atoms): 32 s on one H100.", "r²SCAN relaxation and single point, in our DFT code (176 atoms): 259 s on 8 vCPUs (AMD EPYC 9755).", "HSE06 relaxation and single point, in our DFT code (176 atoms): 24 s on one H100.", "the whole cell's rough r²SCAN force constants, by finite differences, in our DFT code, 2 runs (176 atoms): 249 to 356 s each on one H100."]}